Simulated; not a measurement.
{"property": "segregation of a dopant, solute or vacancy to a planar fault", "host": "Hf", "host_structure": "hcp", "fault": "I2 stacking fault on (0 0 0 1)", "guest": "interstitial H", "series": ["Interstitials at the I2 stacking fault on (0 0 0 1) in hcp Hf"], "definition": "A segregation energy is that of the cell with the guest at a site, less that with it at the reference, 12.0 Å from the fault's middle. A negative one means that the fault binds the guest.", "method": "r²SCAN, with plane waves and PAW, in a fixed periodic cell of 120 sites, in which the faults lie 25 Å apart and the guest 11.1 Å from its images. The learned potential PET-MAD, which knows no charge, relaxed 11 starts, in the empty spheres near the fault and far from it. r²SCAN relaxed every atom from 6 starts, among them the potential's lowest forms, keeping each start's symmetry. The plane waves faded out smoothly about a cutoff of 510 eV, with Gaussian smearing of 0.2 eV, and energies are taken to zero width. It was relaxed on 3×3×1 k-points, and its energy is on 6×6×2. The DFT code's search for lower electronic states ran on each final structure, on the coarser mesh, and included magnetic ones. PBEsol and RPBE repeated the main sites as single points on r²SCAN's structures, at 480 and 480 eV. The structures were scaled by 0.989 for PBEsol and 1.012 for RPBE, which brings the pure host to that functional's own volume. There is no spin–orbit coupling, and no vibration or temperature. Neighbours are listed out to 3.81 Å, or to 1.22 times the nearest one's distance if that is more.", "known_errors": "These segregation energies haven't been checked against measurements. Wider or longer cells, or denser k-meshes, moved the energies of ten substitutional solutes in nonmagnetic elemental metals by 0.005 eV (5%) on average, and at most by 0.02. Larger cells weren't tried in compounds. A search with three times the starts and no symmetry changed one of 13 cases drawn at random, none of them an interstitial, by over 0.01 eV. That was Ni in TiN, by 0.06, which can leave its site in several directions. A metal's expansion is an estimate, corrected by the finer mesh's stress and a guessed stiffness, and can differ by 0.05 Å from its relaxed structure's.", "segregation_energy_on_the_lowest_site_found_in_the_fault's_own_layers_eV": {"r2SCAN": -0.344, "PBEsol": -0.292, "RPBE": -0.307}, "agreement": "The methods agree on the sign. They span 0.052, or 17% of their mean size.", "sites": [{"height_ang": 0.0, "segregation_energy_eV": {"r2SCAN": -0.222}, "r2SCAN": {"neighbours_ang": "6 Hf at 2.269", "segregation_on_the_coarser_mesh_eV": -0.215}}, {"height_ang": -0.65, "segregation_energy_eV": {"r2SCAN": -0.344, "PBEsol": -0.292, "RPBE": -0.307}, "r2SCAN": {"neighbours_ang": "1 Hf at 1.995, 3 Hf at 2.010, 3 Hf at 3.681, 9 Hf at 3.744", "segregation_on_the_coarser_mesh_eV": -0.344}}, {"height_ang": -1.89, "segregation_energy_eV": {"r2SCAN": -0.305}, "r2SCAN": {"neighbours_ang": "1 Hf at 1.997, 3 Hf at 2.005, 3 Hf at 3.684, 3 Hf at 3.740, 6 Hf at 3.746", "segregation_on_the_coarser_mesh_eV": -0.302}}, {"height_ang": -4.42, "segregation_energy_eV": {"r2SCAN": -0.089}, "r2SCAN": {"neighbours_ang": "3 Hf at 1.988, 1 Hf at 2.015, 1 Hf at 3.193, 3 Hf at 3.734, 6 Hf at 3.753", "segregation_on_the_coarser_mesh_eV": -0.087}}, {"height_ang": 10.15, "segregation_energy_eV": {"r2SCAN": 0.103}, "r2SCAN": {"neighbours_ang": "6 Hf at 2.269", "segregation_on_the_coarser_mesh_eV": 0.101}}, {"height_ang": -11.98, "role": "the reference", "stands_at_eV": 0.0, "r2SCAN": {"neighbours_ang": "3 Hf at 1.986, 1 Hf at 2.018, 1 Hf at 3.150, 3 Hf at 3.734, 6 Hf at 3.754"}}], "relaxation_volume_at_the_reference_from_the_cell's_pressure_r2SCAN_ang3": 3.2, "clean_fault_r2SCAN": {"energy_mJ_per_m2": 346, "expansion_along_the_normal_ang": 0.1, "volume_for_each_site_ang3": 22.45}, "perfect_crystal_r2SCAN": {"space_group": "P6_3/mmc (194)", "unstrained_cell_to_which_the_indices_refer": {"a_ang": 3.198, "b_ang": 3.198, "c_ang": 5.047, "alpha": 90.0, "beta": 90.0, "gamma": 120.0}, "bulk_modulus_at_fixed_shape_and_sites_GPa": 110}, "structures_r2SCAN": {"about": "The atoms are those nearest the guest, in Å from it, with z along the fault's normal.", "cell_ang": [[9.596, -5.54, 0.0], [0.0, 11.08, 0.0], [-1.599, -0.923, 25.337]], "at_a_height_of_-0.65_ang": ["H 0.000 0.000 0.000", "Hf 0.003 0.002 1.995", "Hf 0.000 1.901 -0.654", "Hf 1.646 -0.950 -0.654", "Hf -1.647 -0.951 -0.654", "Hf 0.002 -1.848 -3.183", "Hf -1.600 0.925 -3.183", "Hf 1.603 0.926 -3.183", "Hf -1.604 -2.769 1.940", "Hf -3.200 -0.004 1.940", "Hf 1.608 -2.769 1.940", "Hf -1.594 2.777 1.940", "Hf 1.599 2.777 1.940", "Hf 3.204 -0.004 1.940", "Hf 3.196 1.845 -0.640", "Hf 0.000 -3.690 -0.640", "Hf -3.196 1.845 -0.640", "Hf 1.606 0.927 4.486", "Hf 0.000 -1.854 4.486", "Hf -1.606 0.927 4.486", "Hf -3.206 -1.851 -3.181", "Hf 3.209 -1.851 -3.180", "Hf 0.001 3.705 -3.180", "Hf 4.796 -0.933 -0.638", "Hf -1.589 4.620 -0.638", "Hf 1.589 4.620 -0.638", "Hf 3.206 -3.687 -0.638"], "at_the_reference": ["H 0.000 0.000 0.000", "Hf -1.639 0.947 0.602", "Hf 0.000 -1.893 0.602", "Hf 1.639 0.947 0.601", "Hf 0.002 0.001 -2.018", "Hf 0.002 0.001 3.150", "Hf -3.196 -1.845 0.570", "Hf 3.196 -1.845 0.570", "Hf 0.000 3.691 0.570", "Hf -1.593 -2.777 -1.957", "Hf -3.201 0.009 -1.957", "Hf 1.596 -2.777 -1.957", "Hf -1.607 2.771 -1.957", "Hf 1.611 2.771 -1.957", "Hf 3.205 0.010 -1.957", "Hf -1.601 -2.776 3.106", "Hf -3.205 0.001 3.106", "Hf 1.606 -2.776 3.106", "Hf -1.601 2.779 3.106", "Hf 1.606 2.779 3.105", "Hf 3.210 0.001 3.105", "Hf 1.611 0.930 -4.488", "Hf 0.000 -1.860 -4.488", "Hf -1.611 0.930 -4.488", "Hf -1.601 -4.626 0.571", "Hf -4.807 0.926 0.571", "Hf -3.206 3.700 0.571", "Hf 1.601 -4.626 0.571"]}, "run_times": ["r²SCAN relaxation of the perfect crystal, in the DFT code (2 atoms): 20 s on 8 vCPUs (AMD EPYC).", "r²SCAN relaxation of a fault, with single points of it and of the perfect crystal, in the DFT code (10 atoms): 717 s on 16 vCPUs (Intel Xeon).", "a search of a guest's sites and forms on the learned potential PET-MAD (120 atoms): 20 s on 16 vCPUs (AMD EPYC).", "r²SCAN runs of the wide cell without a guest, in the DFT code, 2 runs (120 atoms): 920 to 1,050 s each on 16 vCPUs (Intel Xeon).", "r²SCAN relaxation and single point of a guest at one site, in the DFT code, 3 runs (121 atoms): 3,150 to 3,844 s each on 32 vCPUs (AMD EPYC 9755, Intel Xeon).", "r²SCAN relaxation and single point of a guest at one site, in the DFT code (121 atoms): 4,727 s on 16 vCPUs (Intel Xeon 6975P-C).", "r²SCAN relaxation and single point of a guest at one site, in the DFT code, 2 runs (121 atoms): 76 s each on one H100.", "PBEsol search for the perfect crystal's volume, in the DFT code (2 atoms): 12 s on 8 vCPUs (Intel Xeon).", "PBEsol single points on r²SCAN's structures, in the DFT code (121 atoms): 40 s on one H100.", "PBEsol single points on r²SCAN's structures, in the DFT code (121 atoms): 3,657 s on 16 vCPUs (AMD EPYC 9755).", "RPBE search for the perfect crystal's volume, in the DFT code (2 atoms): 15 s on 8 vCPUs (Intel Xeon).", "RPBE single points on r²SCAN's structures, in the DFT code, 2 runs (121 atoms): 42 to 43 s each on one H100."]}